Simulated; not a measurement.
{"title": "Ordered monolayers of R–OH (R = octyl) on bare Ir(111)", "method": "Plane-wave PAW DFT in VASP 6.6.1, at 0 K with no vibrations. rev-vdW-DF2 relaxed the structures, and r²SCAN+rVV10, optB88-vdW and BEEF-vdW are single points on those. The three vdW-DFs use VASP's recommended PAW datasets at 500 eV, and r²SCAN+rVV10 harder ones at 600 eV. The single points have real-space projectors, a dipole correction and on a metal a finer mesh of k-points than the relaxations. Smearing is Gaussian, of 0.15 eV on a metal and otherwise 0.03, and energies are extrapolated to none. At each density, rigid molecules with extended chains were packed from random starts, the learned potential PET-MAD-S with D3 relaxed and varied the best of those, and DFT relaxed the lowest few. The free molecule is the lowest of up to four conformers, with its chain extended.", "known_errors": "This kind of calculation missed our marks against measured monolayers, each of which was compared at its measured density, or else at the one with the lowest energy per molecule. For 33 layers the change of work function was off by 0.5 to 0.6 eV (69 to 87%, by the functional), mostly too negative, which is about as poor as guessing one value. Only 8 of those were measured from a clean face, and there rev-vdW-DF2 was off by 0.4 eV (56%). The tilts of 22 were off by 23° (109%), mostly too large. The thicknesses of 13 were off by 18%, and the densities of 18 by 19%, both mostly too small. The energies are unchecked. A second, harder search of 55 random layers found a packing over 0.1 eV lower for 3 of them, by up to 0.3 eV (16%). It moved their changes of work function, which depend strongly on the packing, by about 0.14 eV (12%) on average, and by up to 1.6 eV. Finer k-points moved 16 layers' energies by at most 0.02 eV (0.3% on average). The layer is a perfect crystal with at most three molecules in its cell, on a flat face. So small a cell can space the heads unevenly, which overstates a layer's crowding. A real layer has disordered chains, domains and pinholes, and may rebuild the face, as thiolates do on Cu, Ag and Au by binding adatoms. The search started from the stated form of the head, with acidic protons free to move, so another form may be lower. No barrier to forming the layer, or to its falling apart, was calculated. The energies leave out the entropy that a gas loses on binding, and any solvent, so they don't by themselves say which density forms. ", "face": {"name": "bare Ir(111)", "made": "The slab was cut from the bulk crystal, with 4 atomic layers. The lowest 2 are held at the bulk's places. It keeps the lattice constants of r²SCAN+rVV10, and was relaxed again in each layer's own cell."}, "molecule": {"formula": "C₈H₁₈O", "smiles": "OCCCCCCCC", "R": "octyl"}, "equation": "R–OH → RO* + ½ H₂", "notation": "* marks what is on the face, and a negative energy is downhill from the clean face and the gas. A tilt is from the face's normal, and the thickness runs from the clean face's highest atom to each molecule's highest, both other than H, and is averaged over the cell's molecules. The change of work function is that of the vacuum level over the face, against that under the slab.", "layers": [{"molecules_per_nm²": 5.24, "area_per_molecule_Å²": 19.1, "molecules_in_the_cell": 1, "k_points": "10×10", "energy_per_area_in_rev-vdW-DF2_eV_per_nm²": -3.0, "work_function_of_the_clean_slab_eV": {"rev-vdW-DF2": 5.79, "r²SCAN+rVV10": 5.64, "optB88-vdW": 5.77, "BEEF-vdW": 5.72}, "tilt_of_each_tail_degrees": [31], "thickness_Å": 10.6, "gauche_bonds_within_the_cell's_tails": 0, "each_molecule's_bonds_to_the_face_Å": ["O–Ir 2.01"], "packings_relaxed_with_the_potential": 51, "DFT's_other_packings_above_it_eV_per_molecule": [0.01, 0.08]}, {"molecules_per_nm²": 4.49, "area_per_molecule_Å²": 22.3, "molecules_in_the_cell": 2, "k_points": "5×9", "energy_per_area_in_rev-vdW-DF2_eV_per_nm²": -2.6, "work_function_of_the_clean_slab_eV": {"rev-vdW-DF2": 5.79, "r²SCAN+rVV10": 5.64, "optB88-vdW": 5.77, "BEEF-vdW": 5.72}, "tilt_of_each_tail_degrees": [41, 39], "thickness_Å": 9.8, "gauche_bonds_within_the_cell's_tails": 0, "each_molecule's_bonds_to_the_face_Å": ["O–Ir 1.98", "O–Ir 1.98"], "packings_relaxed_with_the_potential": 80, "DFT's_other_packings_above_it_eV_per_molecule": [0.01, 0.03]}, {"molecules_per_nm²": 3.93, "area_per_molecule_Å²": 25.5, "molecules_in_the_cell": 1, "k_points": "8×9", "energy_per_area_in_rev-vdW-DF2_eV_per_nm²": -2.5, "work_function_of_the_clean_slab_eV": {"rev-vdW-DF2": 5.78, "r²SCAN+rVV10": 5.64, "optB88-vdW": 5.77, "BEEF-vdW": 5.71}, "tilt_of_each_tail_degrees": [48], "thickness_Å": 8.5, "gauche_bonds_within_the_cell's_tails": 0, "each_molecule's_bonds_to_the_face_Å": ["O–Ir 2.00"], "packings_relaxed_with_the_potential": 57, "DFT's_other_packings_above_it_eV_per_molecule": [0.0, 0.06]}], "between_the_densities": {"molecules_per_nm²_with_the_lowest_energy_per_molecule": {"rev-vdW-DF2": 3.93, "r²SCAN+rVV10": 3.93, "optB88-vdW": 3.93, "BEEF-vdW": 4.49}, "one_density_is_within_0.05_eV_of_the_lowest_in_every_method": true, "energy_of_each_added_molecule_eV": {"from 3.93 to 4.49 per nm²": {"rev-vdW-DF2": -0.1, "r²SCAN+rVV10": -0.1, "optB88-vdW": -0.6, "BEEF-vdW": -0.4}, "from 4.49 to 5.24 per nm²": {"rev-vdW-DF2": -0.6, "r²SCAN+rVV10": -0.9, "optB88-vdW": -0.8, "BEEF-vdW": 0.8}}, "note": "An added molecule's energy is a small difference between two layers, which magnifies their errors several times."}, "structure_of_one_layer": {"molecules_per_nm²": 4.49, "cell_Å": [[-9.488, -2.348, 0.0], [0.0, -4.695, 0.0], [0.0, 0.0, 36.0]], "atoms_Å": ["Ir -2.71 -3.13 1.00 held", "Ir -1.36 -3.91 3.21 held", "Ir -0.02 -4.71 5.44", "Ir -8.14 -3.14 7.61", "Ir 0.00 -3.13 1.00 held", "Ir -8.13 -6.26 3.21 held", "Ir -6.77 -2.35 5.43", "Ir -5.43 -3.12 7.71", "Ir -1.36 -0.78 1.00 held", "Ir 0.00 -1.57 3.21 held", "Ir -8.14 -4.70 5.41", "Ir -6.80 -5.46 7.61", "Ir -6.78 -5.48 1.00 held", "Ir -5.42 -1.57 3.21 held", "Ir -4.08 -2.36 5.44", "Ir -2.72 -3.13 7.60", "Ir -8.13 -3.13 1.00 held", "Ir -6.78 -3.91 3.21 held", "Ir -5.42 -4.69 5.43", "Ir -4.07 -5.47 7.60", "Ir -5.42 -3.13 1.00 held", "Ir -4.07 -3.91 3.21 held", "Ir -2.70 -4.71 5.44", "Ir -1.35 -0.77 7.72", "Ir -4.07 -5.48 1.00 held", "Ir -2.71 -1.57 3.21 held", "Ir -1.36 -2.34 5.43", "Ir 0.02 -3.13 7.61", "O -5.48 -2.92 9.68", "C -5.46 -4.05 10.53", "C -5.55 -3.55 11.96", "C -4.41 -2.62 12.37", "C -4.53 -2.14 13.82", "C -3.40 -1.21 14.25", "C -3.50 -0.76 15.71", "C -2.35 0.15 16.14", "C -2.42 0.58 17.60", "H -6.31 -4.73 10.28", "H -4.53 -4.64 10.35", "H -5.59 -4.43 12.63", "H -6.52 -3.02 12.08", "H -4.38 -1.76 11.69", "H -3.44 -3.15 12.24", "H -5.50 -1.63 13.95", "H -4.56 -3.02 14.50", "H -2.43 -1.72 14.10", "H -3.38 -0.32 13.60", "H -4.46 -0.23 15.87", "H -3.53 -1.65 16.37", "H -1.39 -0.38 15.96", "H -2.33 1.04 15.48", "H -3.36 1.11 17.81", "H -2.36 -0.28 18.27", "H -1.59 1.26 17.86", "O -1.46 -5.71 9.69", "C -1.60 -4.64 10.60", "C -0.26 -4.18 11.17", "C -0.47 -3.31 12.42", "C 0.82 -2.93 13.13", "C 0.56 -2.12 14.41", "C 1.82 -1.77 15.20", "C 1.53 -0.99 16.48", "C 2.79 -0.63 17.27", "H -2.13 -3.77 10.13", "H -2.25 -5.02 11.42", "H 0.31 -3.62 10.40", "H 0.33 -5.08 11.43", "H -1.13 -3.85 13.13", "H -1.02 -2.39 12.13", "H 1.38 -3.85 13.39", "H 1.47 -2.36 12.45", "H 0.03 -1.19 14.14", "H -0.13 -2.69 15.06", "H 2.37 -2.69 15.45", "H 2.50 -1.17 14.56", "H 0.98 -0.07 16.23", "H 0.85 -1.59 17.12", "H 3.34 -1.54 17.57", "H 3.47 -0.02 16.66", "H 2.55 -0.06 18.18"]}, "run_times": ["rev-vdW-DF2 relaxation of a molecule in VASP, with the learned potential PET-MAD-S choosing the steps, 2 runs (27 atoms): 233 to 370 s each on 32 vCPUs (AMD EPYC).", "single points of a molecule in VASP, in rev-vdW-DF2, optB88-vdW, BEEF-vdW (27 atoms): 374 s on 32 vCPUs (AMD EPYC).", "single points of a molecule in VASP, in r²SCAN+rVV10 (27 atoms): 314 s on 32 vCPUs (Intel Xeon).", "rev-vdW-DF2 relaxation of a molecule in VASP, with the learned potential PET-MAD-S choosing the steps (2 atoms): 160 s on 8 vCPUs (AMD EPYC).", "single points of a molecule in VASP, in rev-vdW-DF2, optB88-vdW, BEEF-vdW (2 atoms): 206 s on 8 vCPUs (AMD EPYC).", "single points of a molecule in VASP, in r²SCAN+rVV10 (2 atoms): 183 s on 8 vCPUs (AMD EPYC).", "search over packings with the learned potential PET-MAD-S and D3, 2 runs (38 to 42 atoms): 164 to 233 s each on 16 vCPUs (AMD EPYC).", "rev-vdW-DF2 relaxation in VASP, with the learned potential PET-MAD-S choosing the steps, 13 runs (12 to 42 atoms): 406 to 1,856 s each on 16 vCPUs (AMD EPYC, Intel Xeon).", "single points in VASP, in rev-vdW-DF2, optB88-vdW, BEEF-vdW, 7 runs (12 to 42 atoms): 1,038 to 3,217 s each on 16 vCPUs (AMD EPYC, Intel Xeon).", "single points in VASP, in r²SCAN+rVV10, 6 runs (12 to 80 atoms): 1,430 to 5,203 s each on 32 vCPUs (AMD EPYC, Intel Xeon).", "single points in VASP, in rev-vdW-DF2, with spin, 2 runs (38 to 42 atoms): 1,288 to 1,436 s each on 16 vCPUs (AMD EPYC, Intel Xeon).", "search over packings with the learned potential PET-MAD-S and D3 (80 atoms): 398 s on 32 vCPUs (AMD EPYC).", "rev-vdW-DF2 relaxation in VASP, with the learned potential PET-MAD-S choosing the steps, 3 runs (80 atoms): 1,872 to 2,733 s each on 32 vCPUs (AMD EPYC, Intel Xeon).", "single points in VASP, in rev-vdW-DF2, optB88-vdW, BEEF-vdW (80 atoms): 2,492 s on 32 vCPUs (AMD EPYC).", "single points in VASP, in rev-vdW-DF2, with spin (80 atoms): 1,350 s on 32 vCPUs (AMD EPYC)."]}